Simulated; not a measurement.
{"property": "segregation of a dopant, solute or vacancy to a planar fault", "host": "Al3Sc", "host_structure": "L1₂", "fault": "coherent twin boundary on (1 1 1)", "guest": "Cr on a site of Al", "series": ["Guests on sites of Al at the coherent twin boundary on (1 1 1) in L1₂ Al3Sc"], "definition": "A segregation energy is that of the cell with the guest at a site, less that with it at the reference, 7.1 Å from the fault's middle. A negative one means that the fault binds the guest. The crystal is mirrored across the boundary.", "method": "r²SCAN, with plane waves and PAW, in a fixed periodic cell of 168 sites, in which the faults lie 16 Å apart and the guest 10.0 Å from its images. The learned potential PET-MAD, which knows no charge, relaxed 12 starts, with the guest or its neighbours pushed off each site. r²SCAN relaxed every atom, from each ideal site, keeping each start's symmetry. The plane waves faded out smoothly about a cutoff of 480 eV, with Gaussian smearing of 0.2 eV, and energies are taken to zero width. It was relaxed on 3×3×1 k-points, and its energy is on 7×7×2. The DFT code's search for lower electronic states ran on each final structure, on the coarser mesh, and included magnetic ones. PBEsol and RPBE repeated the main sites as single points on r²SCAN's structures, at 390 and 390 eV. The structures were scaled by 0.996 for PBEsol and 1.013 for RPBE, which brings the pure host to that functional's own volume. There is no spin–orbit coupling, and no vibration or temperature. Neighbours are listed out to 3.53 Å, or to 1.22 times the nearest one's distance if that is more.", "known_errors": "These segregation energies haven't been checked against measurements. Wider or longer cells, or denser k-meshes, moved the energies of ten substitutional solutes in nonmagnetic elemental metals by 0.005 eV (5%) on average, and at most by 0.02. Larger cells weren't tried in compounds. A search with three times the starts and no symmetry changed one of 13 cases drawn at random, none of them an interstitial, by over 0.01 eV. That was Ni in TiN, by 0.06, which can leave its site in several directions. A metal's expansion is an estimate, corrected by the finer mesh's stress and a guessed stiffness, and can differ by 0.05 Å from its relaxed structure's.", "segregation_energy_on_the_site_nearest_the_fault's_middle_eV": {"r2SCAN": -0.07, "PBEsol": -0.1, "RPBE": -0.073}, "agreement": "The methods agree on the sign. They span 0.03, or 37% of their mean size.", "sites": [{"height_ang": 0.0, "segregation_energy_eV": {"r2SCAN": -0.07, "PBEsol": -0.1, "RPBE": -0.073}, "r2SCAN": {"without_the_guest": {"neighbours_ang": "2 Al at 2.747, 4 Al at 2.855, 2 Sc at 2.891, 2 Sc at 2.914, 2 Al at 3.032", "bader_charge_e": -0.5}, "neighbours_ang": "2 Al at 2.776, 4 Al at 2.846, 2 Al at 2.874, 2 Sc at 2.900, 2 Sc at 2.949", "move_off_the_site_ang": 0.13, "bader_charge_e": -0.21, "moment_muB": 3.51, "segregation_on_the_coarser_mesh_eV": -0.083}}, {"height_ang": -2.34, "segregation_energy_eV": {"r2SCAN": 0.005, "PBEsol": -0.02, "RPBE": -0.002}, "r2SCAN": {"without_the_guest": {"neighbours_ang": "2 Al at 2.855, 2 Sc at 2.878, 2 Al at 2.885, 4 Al at 2.890, 2 Sc at 2.890", "bader_charge_e": -0.38}, "neighbours_ang": "2 Al at 2.803, 2 Al at 2.837, 2 Al at 2.844, 2 Al at 2.849, 1 Sc at 2.908, 3 Sc at 2.940", "move_off_the_site_ang": 0.02, "bader_charge_e": -0.16, "moment_muB": 3.51, "segregation_on_the_coarser_mesh_eV": -0.007}}, {"height_ang": -4.7, "segregation_energy_eV": {"r2SCAN": 0.006}, "r2SCAN": {"without_the_guest": {"neighbours_ang": "4 Al at 2.887, 4 Al at 2.890, 3 Sc at 2.891, 1 Sc at 2.898", "bader_charge_e": -0.42}, "neighbours_ang": "8 Al at 2.840, 3 Sc at 2.940, 1 Sc at 2.953", "move_off_the_site_ang": 0.0, "bader_charge_e": -0.17, "moment_muB": 3.56, "segregation_on_the_coarser_mesh_eV": 0.0}}, {"height_ang": -7.06, "role": "the reference", "stands_at_eV": 0.0, "r2SCAN": {"without_the_guest": {"neighbours_ang": "3 Sc at 2.889, 8 Al at 2.890, 1 Sc at 2.896", "bader_charge_e": -0.42}, "neighbours_ang": "6 Al at 2.840, 2 Al at 2.844, 1 Sc at 2.934, 2 Sc at 2.939, 1 Sc at 2.948", "move_off_the_site_ang": 0.0, "bader_charge_e": -0.16, "moment_muB": 3.56}}], "change_in_the_fault's_energy_for_each_percent_of_those_sites_mJ_per_m2": {"about": "It's an estimate for dilute guests spread at random, with no segregation. One part sums the energies on the 3 atomic planes of Al nearest the fault, and is uncertain by about 0.3, from the reference alone. The other is from the fault's own stress, as each per cent changes the lattice by +0.033%, taken as alike along all axes.", "r2SCAN": -1.6, "its_parts": {"from_the_sites": -1.0, "from_the_lattice": -0.6}}, "relaxation_volume_at_the_reference_from_the_cell's_pressure_r2SCAN_ang3": 2.2, "clean_fault_r2SCAN": {"energy_mJ_per_m2": 72.7, "expansion_along_the_normal_ang": -0.05, "volume_for_each_site_ang3": 17.02}, "perfect_crystal_r2SCAN": {"space_group": "Pm-3m (221)", "unstrained_cell_to_which_the_indices_refer": {"a_ang": 4.087, "b_ang": 4.087, "c_ang": 4.087, "alpha": 90.0, "beta": 90.0, "gamma": 90.0}, "bulk_modulus_at_fixed_shape_and_sites_GPa": 94}, "structures_r2SCAN": {"about": "The atoms are those nearest the guest, in Å from it, with z along the fault's normal.", "cell_ang": [[8.669, -5.005, 0.0], [0.0, 10.01, 0.0], [0.0, 0.0, 32.951]], "at_a_height_of_0.0_ang": ["Cr 0.000 0.000 0.000", "Al -1.431 2.379 0.000", "Al -2.776 0.050 0.000", "Al -1.458 -0.800 -2.309", "Al -1.458 -0.800 2.309", "Al -0.036 1.663 -2.309", "Al -0.036 1.663 2.309", "Al 1.389 -2.516 0.000", "Al 2.873 0.055 0.000", "Sc 1.424 -0.822 -2.388", "Sc 1.424 -0.822 2.388", "Sc -1.518 -2.528 0.000", "Sc 1.430 2.579 0.000", "Al -0.044 -3.312 -2.348", "Al -0.044 -3.312 2.348", "Al 2.846 1.694 -2.348", "Al 2.846 1.694 2.348", "Al -2.918 1.685 -2.350", "Al -2.918 1.685 2.350", "Al 0.039 -4.929 0.000", "Al 4.288 2.431 0.000", "Al 2.857 -3.311 -2.344", "Al 4.296 -0.819 -2.344", "Al 4.296 -0.819 2.344", "Al 2.857 -3.311 2.344", "Al -0.049 -1.648 -4.704", "Al -0.049 -1.648 4.704", "Al 1.403 0.867 -4.704", "Al 1.403 0.867 4.704", "Sc -1.484 0.857 -4.700"], "at_the_reference": ["Cr 0.000 0.000 0.000", "Al 2.839 0.002 0.001", "Al 1.421 2.458 0.001", "Al -1.420 -2.460 0.004", "Al -2.840 0.000 0.004", "Al 1.424 -0.818 -2.318", "Al 0.003 1.642 -2.318", "Al 0.001 -1.640 2.324", "Al -1.420 0.821 2.324", "Sc -1.465 -0.846 -2.396", "Sc 1.471 -2.545 0.001", "Sc -1.469 2.546 0.001", "Sc 1.469 0.848 2.412", "Al 0.002 -3.333 -2.357", "Al -2.886 1.668 -2.357", "Al 2.886 -1.668 2.363", "Al -0.002 3.333 2.363", "Al 2.891 1.669 -2.361", "Al -2.892 -1.670 2.367", "Sc -4.334 -2.502 0.001", "Al -4.334 2.502 0.003", "Al 0.000 -5.004 0.003", "Al 1.444 -4.165 2.370", "Al 1.445 -0.838 4.718", "Al 0.005 -1.668 -4.719", "Al 2.890 -3.333 -2.364", "Al -2.885 3.333 2.370", "Al -0.004 1.670 4.718", "Al -1.442 0.839 -4.719", "Al -1.441 4.170 -2.364"]}, "run_times": ["r²SCAN relaxation of the perfect crystal, in the DFT code (4 atoms): 14 s on 8 vCPUs (AMD EPYC).", "a search of a boundary's structures on the learned potential PET-MAD (56 atoms): 54 s on 16 vCPUs (AMD EPYC).", "r²SCAN relaxation of a fault, with single points of it and of the perfect crystal, in the DFT code (56 atoms): 358 s on 16 vCPUs (AMD EPYC).", "a search of a guest's sites and forms on the learned potential PET-MAD (168 atoms): 64 s on 16 vCPUs (AMD EPYC).", "r²SCAN runs of the wide cell without a guest, in the DFT code, 2 runs (168 atoms): 110 to 114 s each on 16 vCPUs (AMD EPYC, AMD EPYC 9755).", "r²SCAN relaxation and single point of a guest at one site, in the DFT code, 4 runs (168 atoms): 668 to 913 s each on 32 vCPUs (AMD EPYC, Intel Xeon).", "PBEsol search for the perfect crystal's volume, in the DFT code (4 atoms): 5 s on 8 vCPUs (AMD EPYC).", "PBEsol single points on r²SCAN's structures, in the DFT code, 3 runs (168 atoms): 792 to 1,181 s each on 16 vCPUs (AMD EPYC 9755, Intel Xeon 6975P-C, Intel Xeon Platinum 8375C).", "RPBE search for the perfect crystal's volume, in the DFT code (4 atoms): 6 s on 8 vCPUs (AMD EPYC).", "RPBE single points on r²SCAN's structures, in the DFT code, 3 runs (168 atoms): 610 to 1,006 s each on 16 vCPUs (AMD EPYC 9755, Intel Xeon 6975P-C)."]}